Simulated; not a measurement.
{"material": "I-42d SiO₂(101) on R-3c Fe₂O₃(0001)", "family": "junctions of semiconductors and insulators", "design": {"substrate": "Fe2O3", "film": "SiO2 I-42d", "fit": 1}, "method": "One abrupt interface between two stoichiometric slabs in vacuum, at 0 K, with the film strained to the substrate. Indices are on the axes of each space group's standard setting. Each crystal was relaxed beforehand in r²SCAN+rVV10 in VASP. The learned potential PET-MAD ranked its faces and endings, and with D3 chose the arrangement, and but for magnetic metals and some other magnets set the film's thinning and inner displacements and each slab's far face, which DFT holds as they are. r²SCAN+rVV10 in our DFT code (PAW, 480 eV, dipole correction) relaxed up to 6 Å on each side of the interface, and the same atoms of each slab alone, for up to three pairs of endings. The values are those of the pair with the highest work of separation less the cost of its two cuts, which is the potential's less what the bare slabs gain in DFT. Band edges are those of the unstrained bulk crystals in HSE06, plus any spin–orbit shift from r²SCAN in VASP, lined up by the atoms' potentials in each slab's middle, and followed to the interface along any field there.", "check_against_measurements": {"summary": "The valence offsets were compared with published measurements on 103 pairs, whatever face was measured, and the conduction offsets on 40, many of them derived from measured gaps. They were 0.91 and 0.93 eV off (root mean square). Half of the valence offsets were within 0.38 eV, but 19 missed by over 1 eV, and the worst by 3.9 eV. Sorted afterwards, those with a face that is said to be made neutral by a partly filled plane, or with a warning of a field, did no better than predicting no change, and those with a gap of over 6 eV were about 1.2 eV off. The work and the dipole are unchecked. About a fifth of the library was added after this comparison: most of its magnets, ordered alloys and semimetals, every crystal of over 24 atoms, and those with Pr, Nd or a noble gas.", "properties": {"valence offset": {"bar": "missed, with a mean error in a change of 0.92 eV, against a bar of 0.35 and 1.76 for predicting no change", "least_change_taken_as_resolved": "0.95 eV"}, "conduction offset": {"bar": "missed, with a mean error in a change of 0.70 eV, against a bar of 0.35 and 1.42 for predicting no change", "least_change_taken_as_resolved": "0.95 eV"}}}, "known_limit": "Our DFT code often warns that a k-mesh, which is shifted off Γ, lacks the crystal's symmetry. For 107 bulk crystals with that warning, the HSE06 gaps were within 0.1 eV of VASP's. Its effect on the slabs is untested.", "warnings": ["HSE06 can miss a magnet's gap by over 1 eV. It makes those of iron(III)'s and chromium(III)'s oxides too wide, and those of manganese(II)'s compounds too narrow.", "Nothing tests how far the two crystals would react in time, or whether this interface could be grown. Other faces, endings or oxygen contents can give very different values."], "caution": "Some of these results are doubtful; see the notes after them.", "substrate": {"formula": "Fe2O3", "space_group": "R-3c", "lattice_lengths_A": [4.993, 4.993, 13.698], "face": "(0001)", "cells_in_the_ending": 1, "outer_planes_before_relaxing": "Fe, O₃ at 0.8 Å, Fe at 1.7 Å, Fe at 2.3 Å", "on_the_relaxed_bare_face": "each element's outermost atom lies at a depth of 0.0 Å for Fe and 0.3 Å for O", "space_group_note": "The group is that without the spins. The cell was relaxed in a magnetic order of lower symmetry.", "hse06_gap_eV": 3.44, "r2scan_rvv10_gap_without_spin_orbit_coupling_eV": 1.54, "spin_orbit_coupling_included": false, "bare_ionisation_energy_eV": 5.97, "bare_electron_affinity_eV": 2.53}, "film": {"formula": "SiO2", "space_group": "I-42d", "lattice_lengths_A": [4.886, 4.886, 7.298], "face": "(101)", "cells_in_the_ending": 2, "outer_planes_before_relaxing": "O, Si₂O₂ at 1.6 Å, O₂ at 2.0 Å, Si₂O₂ at 2.5 Å", "on_the_relaxed_bare_face": "each element's outermost atom lies at a depth of 0.0 Å for O and 1.2 Å for Si", "note": "The lattice lengths are the unstrained crystal's, and the bare levels the strained film's.", "hse06_gap_eV": 7.83, "r2scan_rvv10_gap_without_spin_orbit_coupling_eV": 6.53, "spin_orbit_coupling_included": false, "bare_ionisation_energy_eV": 9.97, "bare_electron_affinity_eV": 2.14}, "fit": "2 cells of SiO₂(101) on 2 of Fe₂O₃(0001), with [010] along [1-210], in 43.2 Å² and 160 atoms; the film is strained by +2.2% and −1.5% in the plane and +0.2% along its normal", "values": {"valence_offset_eV": -0.98, "conduction_offset_eV": 3.41, "work_of_separation_J_per_m2": 1.05, "shortest_distance_across_A": 1.61, "interface_dipole_eV": 3.02, "alignment": "straddling (type I), with the lower conduction edge in Fe₂O₃ and the higher valence edge in Fe₂O₃"}, "standard_errors": {"valence_offset_eV": 0.19, "conduction_offset_eV": 0.19, "interface_dipole_eV": 0.19}, "definitions": {"valence_offset_eV": "The film's valence edge less the substrate's.", "conduction_offset_eV": "The film's conduction edge less the substrate's.", "work_of_separation_J_per_m2": "The energy to part the interface into two relaxed slabs, with the film still strained.", "shortest_distance_across_A": "The shortest distance between an atom of the substrate and one of the film.", "interface_dipole_eV": "How far joining raises the film's levels against the substrate's, from where a common vacuum level puts them.", "standard_errors": "Rough allowances for tied endings, a field in a slab, charge in r²SCAN's bands or a semimetal's gap on the k-mesh. They aren't statistical, and leave out the method's own error."}, "search": ["the learned potential PET-MAD, with D3's dispersion, relaxed 64 placings of 2 pairs of endings, and has a work of separation of 0.86 J/m² for this one", "Fe₂O₃ ends, before relaxing and in one cell of its face, in Fe, O₃ at 0.8 Å, Fe at 1.7 Å, Fe at 2.3 Å", "SiO₂(101) is made neutral by a partly filled outer plane, and ends, before relaxing and in 2 cells of its face, in O, Si₂O₂ at 1.6 Å, O₂ at 2.0 Å, Si₂O₂ at 2.5 Å", "the potential has no spin, and was given Ga in place of Fe"], "other_endings": ["in the same DFT with SiO₂ ending in O, O at 0.4 Å, Si₂O at 0.9 Å, O₂ at 2.5 Å, which ranks 0.77 J/m² behind: valence offset −6.11 eV, conduction offset −1.73 eV, dipole −2.67 eV and work of separation 0.04 J/m², with a bare ionisation energy of 9.42 eV for SiO₂ and O–Fe nearest across (its joined cell's furthest atom, of Si, moved 2.25 Å; less sure, for next to no gap in the joined cell, states deep in a bare slab's gap, a rearranged joined cell, a rearranged bare slab and a slab that may have changed form)"], "bonding": "shortest distance across 1.61 Å (Si–O, the film's atom first); contacts within 1.17 times their covalent radii and 0.7 Å of both atoms' shortest: Si–O 2.3 per nm² at 1.61 Å, O–Fe 2.3 per nm² at 1.79 Å", "magnetism": ["bulk Fe₂O₃ is antiferromagnetic, with 3.9 µB on Fe, which came lowest from 10 collinear starts in VASP's r²SCAN before it was relaxed, by 102 meV for each magnetic atom; longer and non-collinear orders weren't tried, and the real crystal's may differ", "in our DFT code's spheres, which differ from VASP's, its magnetic atoms nearest the interface have 3.5 µB on Fe, against 3.3 µB on Fe at the bare face; inside the slab they have 3.7 µB on Fe", "Fe₂O₃'s cells are counted as magnetic ones, and its slab's moments needn't cancel", "with spins started as in the bulk, the joined cell has −0.1 µB, and its parts 0.0"], "moments_of_the_structures_atoms_bohr_magnetons": [3.32, -0.02, -0.02, -0.02, -3.63, -3.76, 0.04, 0.04, 0.04, 3.68, 3.69, -0.0, -0.0, -0.0, -3.68, -3.69, 0.0, 0.0, 0.0, 3.69, 3.69, -0.0, -0.0, -0.0, -3.69, -3.69, 0.0, 0.0, 0.0, 3.69, 3.69, -0.0, -0.0, -0.0, -3.69, -3.69, 0.01, 0.0, 0.02, 3.65, 3.67, 0.04, 0.02, 0.02, -3.76, -3.63, -0.03, -0.05, -0.05, 3.5, 3.32, -0.02, -0.02, -0.02, -3.63, -3.76, 0.04, 0.04, 0.04, 3.68, 3.69, -0.0, -0.0, -0.0, -3.68, -3.69, 0.0, 0.0, 0.0, 3.69, 3.69, -0.0, -0.0, -0.0, -3.69, -3.69, 0.0, 0.0, 0.0, 3.69, 3.69, -0.0, -0.0, -0.0, -3.69, -3.69, 0.0, 0.0, 0.01, 3.67, 3.67, 0.02, -0.09, -0.06, -3.61, -3.53, 0.16, -0.13, -0.12, 3.5, -0.05, 0.0, 0.0, 0.0, -0.0, -0.0, 0.0, 0.0, -0.0, 0.0, 0.0, 0.0, -0.0, -0.0, 0.0, 0.0, 0.0, 0.0, 0.0, -0.0, 0.0, 0.0, 0.0, -0.0, 0.0, -0.0, 0.0, -0.0, -0.0, 0.0, 0.0, 0.0, -0.0, -0.0, -0.0, 0.0, 0.0, -0.0, 0.0, 0.0, 0.0, 0.0, 0.0, 0.0, 0.0, 0.0, 0.0, 0.0, 0.0, 0.0, 0.0, 0.0, 0.01, 0.0, 0.0, 0.0, 0.0, 0.0, 0.0, 0.16], "structure": {"cell_A": [[4.993, 0.0, 0.0], [0.0, 8.647, 0.0], [0.0, 0.0, 57.6]], "symbols": "Fe O O O Fe Fe O O O Fe Fe O O O Fe Fe O O O Fe Fe O O O Fe Fe O O O Fe Fe O O O Fe Fe O O O Fe Fe O O O Fe Fe O O O Fe Fe O O O Fe Fe O O O Fe Fe O O O Fe Fe O O O Fe Fe O O O Fe Fe O O O Fe Fe O O O Fe Fe O O O Fe Fe O O O Fe Fe O O O Fe O Si Si O O O O O O Si Si O O Si Si O O O O O O Si Si O O Si Si O O O O O O Si Si O O Si Si O O O O O O Si Si O O Si Si O O O O O O Si Si O", "substrate_atoms": 100, "positions_from_the_learned_potential_A": [[0.0, 0.0, 7.25], [3.33, 2.76, 7.38], [0.94, 1.5, 7.38], [3.22, 0.06, 7.38], [0.0, 2.88, 8.26], [2.5, 1.44, 8.62], [4.22, 1.54, 9.61], [1.54, 2.88, 9.61], [4.22, 4.22, 9.61], [2.5, 4.32, 10.48], [4.99, 2.88, 11.02], [0.77, 1.33, 11.86], [3.46, 0.0, 11.86], [3.26, 3.0, 11.86], [2.5, 1.44, 12.69], [0.0, 0.0, 13.31], [1.73, 0.11, 14.14], [4.03, 1.44, 14.14], [1.73, 2.77, 14.14], [4.99, 2.88, 14.98], [2.5, 1.44, 15.59], [0.77, 4.21, 16.42], [3.46, 2.88, 16.42], [0.77, 1.55, 16.42], [2.5, 4.32, 17.26], [0.0, 2.88, 17.87], [1.73, 3.0, 18.71], [1.53, 0.0, 18.71], [4.23, 1.33, 18.71], [2.5, 1.44, 19.54], [0.0, 0.0, 20.15], [3.26, 2.77, 20.99], [0.96, 1.44, 20.99], [3.26, 0.11, 20.99], [4.99, 2.88, 21.83], [2.5, 1.44, 22.44], [4.23, 1.55, 23.27], [1.53, 2.88, 23.27], [4.23, 4.21, 23.27], [2.5, 4.32, 24.02], [4.94, 2.83, 24.7], [0.77, 1.32, 25.51], [3.46, 8.64, 25.5], [3.23, 2.99, 25.62], [2.48, 1.36, 26.56], [4.96, 8.55, 26.88], [1.63, 0.03, 27.71], [4.07, 1.27, 27.8], [1.79, 2.76, 27.78], [0.22, 2.39, 28.56], [2.5, 4.32, 7.25], [0.83, 7.08, 7.38], [3.44, 5.82, 7.38], [0.73, 4.39, 7.38], [2.5, 7.21, 8.26], [4.99, 5.76, 8.62], [1.72, 5.87, 9.61], [4.04, 7.2, 9.61], [1.73, 8.54, 9.61], [4.99, 8.65, 10.48], [2.5, 7.21, 11.02], [3.26, 5.65, 11.86], [0.96, 4.32, 11.86], [0.77, 7.32, 11.86], [4.99, 5.76, 12.69], [2.5, 4.32, 13.31], [4.23, 4.44, 14.14], [1.53, 5.76, 14.14], [4.23, 7.09, 14.14], [2.5, 7.21, 14.98], [0.0, 5.76, 15.59], [3.26, 8.53, 16.42], [0.96, 7.21, 16.42], [3.26, 5.88, 16.42], [4.99, 8.65, 17.26], [2.5, 7.21, 17.87], [4.23, 7.32, 18.71], [4.03, 4.32, 18.71], [1.73, 5.65, 18.71], [4.99, 5.76, 19.54], [2.5, 4.32, 20.15], [0.77, 7.09, 20.99], [3.46, 5.76, 20.99], [0.77, 4.44, 20.99], [2.5, 7.21, 21.83], [0.0, 5.76, 22.44], [1.73, 5.88, 23.27], [4.03, 7.21, 23.27], [1.73, 8.53, 23.27], [0.01, 0.01, 24.1], [2.51, 7.21, 24.66], [3.23, 5.57, 25.5], [0.81, 4.32, 25.51], [0.76, 7.32, 25.44], [4.98, 5.86, 26.34], [2.26, 4.26, 26.76], [4.58, 3.43, 29.81], [1.48, 5.65, 27.67], [4.16, 6.98, 27.63], [2.43, 7.12, 28.33], [4.76, 8.15, 50.35], [2.92, 4.11, 48.29], [0.28, 8.41, 48.93], [3.98, 5.21, 48.63], [1.53, 0.83, 48.68], [0.92, 7.05, 48.14], [3.36, 2.63, 48.2], [1.42, 4.47, 48.02], [4.09, 0.18, 47.82], [0.31, 5.67, 47.74], [2.79, 1.09, 47.75], [4.8, 5.49, 46.23], [2.3, 1.25, 46.21], [2.8, 1.27, 44.68], [0.3, 5.59, 44.68], [4.04, 2.3, 44.58], [1.54, 6.63, 44.58], [0.85, 4.16, 44.17], [3.34, 8.49, 44.17], [1.54, 1.7, 43.76], [4.03, 6.02, 43.76], [0.3, 2.73, 43.67], [2.8, 7.06, 43.67], [4.79, 2.83, 42.14], [2.29, 7.15, 42.14], [2.8, 7.24, 40.61], [0.3, 2.92, 40.61], [4.04, 8.27, 40.51], [1.54, 3.95, 40.51], [0.85, 1.49, 40.11], [3.34, 5.81, 40.11], [1.54, 7.67, 39.69], [4.03, 3.35, 39.69], [0.3, 0.06, 39.6], [2.8, 4.38, 39.6], [4.79, 0.15, 38.07], [2.29, 4.47, 38.07], [2.8, 4.56, 36.54], [0.3, 0.24, 36.54], [4.04, 5.6, 36.45], [1.54, 1.27, 36.45], [0.85, 7.46, 36.04], [3.34, 3.13, 36.04], [1.53, 4.98, 35.64], [4.03, 0.67, 35.64], [0.3, 6.03, 35.53], [2.8, 1.71, 35.51], [4.78, 6.08, 34.02], [2.32, 1.76, 33.97], [2.18, 2.15, 32.41], [0.21, 6.52, 32.53], [3.19, 3.36, 32.04], [1.7, 7.15, 32.58], [0.09, 5.21, 31.61], [2.44, 0.84, 31.49], [0.68, 2.66, 32.13], [4.21, 7.68, 32.0], [4.65, 3.67, 31.4], [2.68, 7.87, 31.5], [2.42, 7.19, 30.1]], "relaxed_positions_A": [[0.0, 0.0, 7.25], [3.33, 2.76, 7.38], [0.94, 1.5, 7.38], [3.22, 0.06, 7.38], [0.0, 2.88, 8.26], [2.5, 1.44, 8.62], [4.22, 1.54, 9.61], [1.54, 2.88, 9.61], [4.22, 4.22, 9.61], [2.5, 4.32, 10.48], [4.99, 2.88, 11.02], [0.77, 1.33, 11.86], [3.46, 0.0, 11.86], [3.26, 3.0, 11.86], [2.5, 1.44, 12.69], [0.0, 0.0, 13.31], [1.73, 0.11, 14.14], [4.03, 1.44, 14.14], [1.73, 2.77, 14.14], [4.99, 2.88, 14.98], [2.5, 1.44, 15.59], [0.77, 4.21, 16.42], [3.46, 2.88, 16.42], [0.77, 1.55, 16.42], [2.5, 4.32, 17.26], [0.0, 2.88, 17.87], [1.73, 3.0, 18.71], [1.53, 0.0, 18.71], [4.23, 1.33, 18.71], [2.5, 1.44, 19.54], [0.0, 0.0, 20.15], [3.26, 2.77, 20.99], [0.96, 1.44, 20.99], [3.26, 0.11, 20.99], [4.99, 2.88, 21.83], [2.5, 1.44, 22.44], [4.23, 1.55, 23.27], [1.53, 2.88, 23.27], [4.23, 4.21, 23.27], [2.51, 4.32, 24.08], [4.95, 2.85, 24.74], [0.78, 1.34, 25.56], [3.41, 8.68, 25.55], [3.23, 3.02, 25.6], [2.5, 1.46, 26.56], [4.92, 8.64, 26.92], [1.55, 0.2, 27.94], [4.08, 1.41, 27.83], [1.77, 2.85, 27.83], [0.49, 2.03, 28.82], [2.5, 4.32, 7.25], [0.83, 7.08, 7.38], [3.44, 5.82, 7.38], [0.73, 4.39, 7.38], [2.5, 7.21, 8.26], [4.99, 5.76, 8.62], [1.72, 5.87, 9.61], [4.04, 7.2, 9.61], [1.73, 8.54, 9.61], [4.99, 8.65, 10.48], [2.5, 7.21, 11.02], [3.26, 5.65, 11.86], [0.96, 4.32, 11.86], [0.77, 7.32, 11.86], [4.99, 5.76, 12.69], [2.5, 4.32, 13.31], [4.23, 4.44, 14.14], [1.53, 5.76, 14.14], [4.23, 7.09, 14.14], [2.5, 7.21, 14.98], [0.0, 5.76, 15.59], [3.26, 8.53, 16.42], [0.96, 7.21, 16.42], [3.26, 5.88, 16.42], [4.99, 8.65, 17.26], [2.5, 7.21, 17.87], [4.23, 7.32, 18.71], [4.03, 4.32, 18.71], [1.73, 5.65, 18.71], [4.99, 5.76, 19.54], [2.5, 4.32, 20.15], [0.77, 7.09, 20.99], [3.46, 5.76, 20.99], [0.77, 4.44, 20.99], [2.5, 7.21, 21.83], [0.0, 5.76, 22.44], [1.73, 5.88, 23.27], [4.03, 7.21, 23.27], [1.73, 8.53, 23.27], [0.01, 0.01, 24.09], [2.51, 7.21, 24.71], [3.24, 5.63, 25.58], [0.81, 4.35, 25.58], [0.76, 7.34, 25.52], [4.96, 5.92, 26.45], [2.24, 4.33, 26.85], [4.88, 3.12, 30.12], [1.48, 5.76, 27.76], [4.09, 7.09, 27.73], [2.39, 7.23, 28.47], [4.81, 8.12, 50.52], [2.97, 4.08, 48.45], [0.33, 8.38, 49.09], [4.03, 5.18, 48.8], [1.58, 0.8, 48.85], [0.97, 7.02, 48.31], [3.41, 2.6, 48.37], [1.47, 4.44, 48.19], [4.14, 0.15, 47.99], [0.36, 5.64, 47.91], [2.84, 1.06, 47.92], [4.85, 5.46, 46.39], [2.35, 1.22, 46.38], [2.85, 1.24, 44.84], [0.35, 5.56, 44.84], [4.08, 2.27, 44.75], [1.59, 6.6, 44.75], [0.9, 4.13, 44.34], [3.39, 8.46, 44.34], [1.59, 1.67, 43.93], [4.08, 5.99, 43.93], [0.35, 2.7, 43.83], [2.85, 7.03, 43.83], [4.84, 2.8, 42.3], [2.34, 7.12, 42.3], [2.85, 7.21, 40.78], [0.35, 2.89, 40.78], [4.08, 8.24, 40.68], [1.59, 3.92, 40.68], [0.9, 1.46, 40.27], [3.39, 5.78, 40.27], [1.59, 7.64, 39.86], [4.08, 3.32, 39.86], [0.35, 0.03, 39.76], [2.85, 4.35, 39.76], [4.84, 0.12, 38.24], [2.34, 4.44, 38.24], [2.85, 4.53, 36.71], [0.35, 0.21, 36.71], [4.08, 5.57, 36.61], [1.59, 1.24, 36.61], [0.9, 7.43, 36.2], [3.39, 3.1, 36.2], [1.58, 4.96, 35.8], [4.08, 0.63, 35.81], [0.35, 6.0, 35.69], [2.85, 1.67, 35.69], [4.78, 6.04, 34.18], [2.43, 1.72, 34.15], [2.16, 2.19, 32.63], [0.13, 6.52, 32.68], [3.18, 3.36, 32.15], [1.62, 7.16, 32.73], [-0.01, 5.24, 31.71], [2.29, 0.89, 31.67], [0.68, 2.81, 32.6], [4.13, 7.71, 32.22], [4.68, 3.64, 31.62], [2.61, 7.93, 31.7], [2.41, 7.31, 30.26]], "largest_force_eV_per_A": 0.068}, "notes_on_the_results": {"warnings": ["The slab of Fe₂O₃ carries a field, by which its levels are put 0.25 eV lower at the interface than in its middle. The values are less sure for that.", "The slab of SiO₂ carries a field, by which its levels are put 1.26 eV higher at the interface than in its middle. The values are less sure for that.", "Alone, the slab of SiO₂ has states deep in its gap, as a face that isn't fully reconstructed does. Its bare levels, the dipole and the work may therefore be far from a real surface's, and so may the line-up where the crystals hardly bond.", "The joined cell has rearranged, moving an atom of O in Fe₂O₃ by 2.7 Å and an atom of O in SiO₂ by 1.4 Å, and another search could end elsewhere.", "The crystals have begun to react or mix, and the values include that. These atoms have lost at least half of their shortest bonds to their own crystal, and are bonded to the other: 1 O of Fe₂O₃ (from Fe to Si).", "Alone, the slab of SiO₂ has rearranged, moving an atom of Si by 2.1 Å. Its bare levels are that slab's, and the work is measured against it."]}, "run_times": ["structure search with the learned potential PET-MAD and D3 (160 atoms): 535 s on 16 vCPUs (Intel Xeon).", "r²SCAN+rVV10 potentials and edges of a bulk crystal in our DFT code, 2 runs (6 to 10 atoms): 6 to 8 s each on 16 vCPUs (AMD EPYC).", "HSE06 band edges of a bulk crystal in our DFT code, 2 runs (6 to 10 atoms): 8 to 16 s each on 16 vCPUs (AMD EPYC).", "r²SCAN+rVV10 relaxation of a slab in our DFT code, 6 runs (60 to 160 atoms): 36 to 3,932 s each on 16 vCPUs (AMD EPYC, Intel Xeon).", "r²SCAN+rVV10 single point of a slab in our DFT code, 2 runs (160 atoms): 213 to 244 s each on 60 vCPUs (Intel Xeon).", "r²SCAN+rVV10 single point of a slab in our DFT code, 3 runs (60 to 100 atoms): 21 to 101 s each on 16 vCPUs (AMD EPYC, Intel Xeon)."]}